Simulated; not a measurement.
{"series": "The slip by 1/6[1 1 -2] on (1 1 1), in the glide set in zinc-blende BN, by normal strain", "what_changes": "the normal strain", "about": "These values are gathered from the members' own records, and the series may have further members that aren't given here. A pair of members is compared in the methods that have both. The methods disagree on it if two put it in opposite orders, each by more than any stated margin, and it's otherwise too close to tell if one is within that margin. Signs are counted likewise. A percentage is null where the mean size is within the margin. Agreement between methods doesn't show that they're right.", "quantities": [{"quantity": "the highest energy on the straight path, in mJ/m²", "methods_and_checks": [{"for": ["−3% of normal strain", "+3% of normal strain"], "about": "r²SCAN relaxed a member in the DFT code, with plane waves and PAW, and any other functional is a single point on that structure, scaled to its own volume but for HSE06 and TASK. The strain lies along the normal, with the plane's lattice held. Every functional's energy is at r²SCAN's constant normal stress, and counts the work done against that, which is most of the strain's effect, so their agreement on it says little. The energy of slip hasn't been checked against measurements. The effect of strain or of carriers hasn't been checked against measurements."}, {"for": ["none"], "about": "r²SCAN relaxed a member in the DFT code, with plane waves and PAW, and any other functional is a single point on that structure, scaled to its own volume but for HSE06 and TASK. The energy of slip hasn't been checked against measurements."}], "members": [{"member": "−3% of normal strain", "r2SCAN": 3812.0, "HSE06": 3954.0, "PBEsol": 3872.0, "LDA": 4056.0}, {"member": "none", "r2SCAN": 3567.0, "HSE06": 3695.0, "PBEsol": 3597.0, "LDA": 3775.0}, {"member": "+3% of normal strain", "r2SCAN": 3412.0, "HSE06": 3520.0, "PBEsol": 3411.0, "LDA": 3579.0}], "agreement": {"margin": 5.0, "all methods": {"on_each_member's_sign": {"agree": 3, "disagree": 0}, "on_each_pair's_order": {"agree": 3, "disagree": 0}}, "HSE06 against r2SCAN": {"on_each_member's_sign": {"agree": 3, "disagree": 0}, "on_each_pair's_order": {"agree": 3, "disagree": 0}, "mean_difference": 126.0, "mean_absolute_difference_as_percent_of_the_mean_size": 3.5, "mean_absolute_difference_in_changes_between_members_as_percent_of_their_mean_size": 8.5}, "PBEsol against r2SCAN": {"on_each_member's_sign": {"agree": 3, "disagree": 0}, "on_each_pair's_order": {"agree": 3, "disagree": 0}, "mean_difference": 29.7, "mean_absolute_difference_as_percent_of_the_mean_size": 0.8, "mean_absolute_difference_in_changes_between_members_as_percent_of_their_mean_size": 15.2}, "LDA against r2SCAN": {"on_each_member's_sign": {"agree": 3, "disagree": 0}, "on_each_pair's_order": {"agree": 3, "disagree": 0}, "mean_difference": 206.0, "mean_absolute_difference_as_percent_of_the_mean_size": 5.7, "mean_absolute_difference_in_changes_between_members_as_percent_of_their_mean_size": 19.2}}}]}